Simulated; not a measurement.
{"series": "Core-level shifts of the host's atoms around a guest on a site of Ga next to Sc on a site of Ga in wurtzite GaN", "what_changes": "the guest and the charge, and with them at times the shape or the kind of site", "about": "These values are gathered from the members' own records, and the series may have further members that aren't given here. A pair of members is compared in the methods that have both. The methods disagree on it if two put it in opposite orders, each by more than any stated margin, and it's otherwise too close to tell if one is within that margin. Signs are counted likewise. A percentage is null where the mean size is within the margin. Agreement between methods doesn't show that they're right.", "quantities": [{"quantity": "the N 1s shift of any N that is bonded to H, or else of the defect's own N, or else of the one whose bonds it changes most, or if our count of bonds finds none, of the one within 5.5 Å that has the largest initial-state shift, against its own site in the perfect crystal (or, if it's on none, the mean of the sites), in eV", "methods_and_checks": ["Each is a ΔSCF shift in VASP, with a whole core hole, on r²SCAN's structure in a cell of 156 sites, and is positive for a higher binding energy. A small v is a vacancy. This method missed its lab check: r²SCAN's shifts of hosts' atoms were a mean 56% off those measured for the same bonds at surfaces, at interfaces and in films, mostly too large at charged defects and too small at neutral ones, and its shifts of guests were 89% off. That of Si–H in silicon had the wrong sign, and no metal's line was checked."], "members": [{"member": "Al_Ga–Sc_Ga(0)", "note": "The N is on or near a site of its own, 1.9 Å from the nearest part of the defect, and has 1 Al at 1.88 Å, 2 Ga at 1.94 Å and 1 Sc at 2.07 Å.", "r²SCAN": -0.49, "HSE06": -0.49, "PBEsol": -0.5}, {"member": "B_Ga–Sc_Ga(0)", "note": "The N is on or near a site of its own, 1.6 Å from the nearest part of the defect, and has 1 B at 1.61 Å, 2 Ga at 1.98 Å and 1 Sc at 2.10 Å. Another N's initial-state shift in r²SCAN is the other way, +0.30 eV against this one's -0.36.", "r²SCAN": -0.25, "HSE06": -0.25, "PBEsol": -0.25}, {"member": "Be_Ga–Sc_Ga(-1)", "note": "The N is on or near a site of its own, 1.8 Å from the nearest part of the defect, and has 1 Be at 1.79 Å, 2 Ga at 1.92 Å and 1 Sc at 2.04 Å.", "r²SCAN": -1.28, "HSE06": -1.3, "PBEsol": -1.25}, {"member": "Ca_Ga–Sc_Ga(-1)", "note": "The N is on or near a site of its own, 2.0 Å from the nearest part of the defect, and has 2 Ga at 1.89 Å, 1 Sc at 2.00 Å and 1 Ca at 2.23 Å.", "r²SCAN": -1.56, "HSE06": -1.59, "PBEsol": -1.52}, {"member": "Cd_Ga–Sc_Ga(-1)", "note": "The N is on or near a site of its own, 2.0 Å from the nearest part of the defect, and has 2 Ga at 1.88 to 1.89 Å, 1 Sc at 2.01 Å and 1 Cd at 2.18 Å.", "r²SCAN": -1.32, "HSE06": -1.33, "PBEsol": -1.26}, {"member": "Ge_Ga–Sc_Ga(+1)", "note": "The N is on or near a site of its own, 1.9 Å from the nearest part of the defect, and has 1 Ge at 1.86 Å, 2 Ga at 1.97 to 1.98 Å and 1 Sc at 2.10 Å.", "r²SCAN": 0.56, "HSE06": 0.58, "PBEsol": 0.52}, {"member": "In_Ga–Sc_Ga(0)", "note": "The N is on or near a site of its own, 2.1 Å from the nearest part of the defect, and has 2 Ga at 1.92 Å, 1 Sc at 2.05 Å and 1 In at 2.10 Å.", "r²SCAN": -0.48, "HSE06": -0.47, "PBEsol": -0.47}, {"member": "Li_Ga–Sc_Ga(-2)", "note": "The N is on or near a site of its own, 2.0 Å from the nearest part of the defect, and has 2 Ga at 1.87 Å, 1 Sc at 1.98 Å and 1 Li at 2.04 Å.", "r²SCAN": -2.16, "HSE06": -2.22, "PBEsol": -2.11}, {"member": "Mg_Ga–Sc_Ga(-1)", "note": "The N is on or near a site of its own, 2.0 Å from the nearest part of the defect, and has 2 Ga at 1.90 Å, 1 Mg at 2.03 Å and 1 Sc at 2.03 Å.", "r²SCAN": -1.37, "HSE06": -1.4, "PBEsol": -1.35}, {"member": "Sc_Ga–Sc_Ga(0)", "note": "The N is on or near a site of its own, 2.0 Å from the nearest part of the defect, and has 2 Ga at 1.93 Å and 2 Sc at 2.05 to 2.06 Å.", "r²SCAN": -0.69, "HSE06": -0.69, "PBEsol": -0.68}], "agreement": {"margin": 0.1, "all methods": {"on_each_member's_sign": {"agree": 10, "disagree": 0}, "on_each_pair's_order": {"agree": 41, "disagree": 0, "too_close_to_tell": 4}}, "HSE06 against r²SCAN": {"on_each_member's_sign": {"agree": 10, "disagree": 0}, "on_each_pair's_order": {"agree": 41, "disagree": 0, "too_close_to_tell": 4}, "mean_difference": -0.012, "mean_absolute_difference_as_percent_of_the_mean_size": 1.8, "mean_absolute_difference_in_changes_between_members_as_percent_of_their_mean_size": 3.0}, "PBEsol against r²SCAN": {"on_each_member's_sign": {"agree": 10, "disagree": 0}, "on_each_pair's_order": {"agree": 41, "disagree": 0, "too_close_to_tell": 4}, "mean_difference": 0.017, "mean_absolute_difference_as_percent_of_the_mean_size": 2.7, "mean_absolute_difference_in_changes_between_members_as_percent_of_their_mean_size": 3.9}}}]}